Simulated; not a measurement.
{"formula": "Na4ScSbO6", "space_group": "C2", "property": "orbital make-up of the electronic states", "method": {"name": "r²SCAN, with Löwdin's projections of the states", "program": "our DFT code", "known_error": "In our tests on 61 crystals, our DFT code and VASP agreed within 0.05 eV on a centre and 1 point on a share nine times in ten, but another choice of orbitals often changes a share by 10 to 60% of itself, and typically moves a centre by 0.1 eV, or by 0.3 for an early metal's d and 0.7 for a metal's p."}, "notes": ["Our DFT code projects the states on free atoms' orbitals, made orthogonal by Löwdin's method, and our own script averages over energy, so counts and shares are approximate.", "A shell's centre is the mean energy of the middle 80% of its filled states, over all its element's atoms, and its marks are the means around their 10% and 90% points. Its count includes its share of the bonds, so a formally empty shell has one too.", "What a shell has below the lowest energy that is counted, as in the 2s bands of N, O and F, is left out, so its count can be short.", "Energies are from the valence-band top, and states are counted down to −12 eV, or −17 for Sb 5s. A shell may have gaps between its marks, so its centre is a mean and needn't be a level. Weight in a distant band can pull a mark far out, and the centre too.", "The shares of the highest filled and the lowest empty state are means over any states that are degenerate with them. Those within 0.3 eV can differ, since a flatter band nearby can outweigh that state.", "The d shell of Sc is wide enough to take in part of the neighbours' states, so its weight in the filled states can be too high.", "These states are calculated without spin–orbit coupling, which would split Sb 5p.", "The remaining notes are on the crystal's structure and ground state.", "The gap in r²SCAN is typically 20 to 30% too narrow, by our tests."], "caution": "Some of these results are doubtful; see the notes after them.", "values": {"filled_shells": {"Sc 3d": {"electrons_per_atom": 1.2, "centre_eV": -1.86, "lower_mark_eV": -3.7, "upper_mark_eV": -0.6}, "Sb 5s": {"electrons_per_atom": 0.7, "centre_eV": -6.83, "lower_mark_eV": -6.9, "upper_mark_eV": -6.8}, "Sb 5p": {"electrons_per_atom": 1.1, "centre_eV": -3.62, "lower_mark_eV": -3.8, "upper_mark_eV": -3.2}, "O 2p": {"electrons_per_atom": 5.2, "centre_eV": -1.36, "lower_mark_eV": -3.7, "upper_mark_eV": -0.3}}, "shares_within_0.3_eV_of_the_valence_band_top_percent": {"O 2p": 97, "Sc 3d": 1, "the rest": 2}, "shares_within_0.3_eV_of_the_conduction_band_bottom_percent": {"O 2p": 19, "Sb 5s": 17, "Sc 3d": 14, "the rest": 49}, "shares_of_the_highest_filled_state_percent": {"O 2p": 98, "the rest": 2}, "shares_of_the_lowest_empty_state_percent": {"Sb 5s": 16, "O 2p": 16, "Sc 3d": 12, "the rest": 56}}, "structure": {"cell": {"a": 5.516, "b": 9.53, "c": 5.729, "beta": 109.2}, "sites": [["Na", "2a", 0, 0, 0], ["Na", "2a", 0, 0.3165, 0], ["Na", "2a", 0, 0.657, 0], ["Na", "2b", 0, 0.1584, 0.5], ["Sc", "2b", 0, 0.8258, 0.5], ["Sb", "2b", 0, 0.491, 0.5], ["O", "4c", 0.2008, 0.6503, 0.7102], ["O", "4c", 0.2313, 0.4771, 0.2928], ["O", "4c", 0.2444, 0.3474, 0.7105]], "relaxed_in": "r²SCAN", "starting_structure": "a guess, made by putting other elements into another crystal's structure, and relaxing or resizing it with learned potentials"}, "ground_state": {"method": "r²SCAN", "program": "our DFT code", "energy_above_hull_meV_per_atom": 0, "magnetic_order": "none"}, "notes_on_the_results": {"notes": ["The rest of the states lies in shells that aren't named, such as most elements' outer s, or in no orbital, as between the atoms. At the conduction-band bottom it is so large that the named shells are a poor description. Most metals' empty p shells aren't projected on, so their neighbours' counts and shares take in part of that weight."]}, "run_times": {"this_property": ["Our DFT code, r²SCAN single point with density of states (12 atoms, 180 k-points, 1,440-point k-mesh for the density of states): 55 s on 16 vCPUs (Intel Xeon)."]}}